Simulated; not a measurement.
{"formula": "Gd(SeO3)Br", "space_group": "Pnma", "property": "refractive index and optical absorption", "method": {"name": "r²SCAN by independent particles, moved to HSE06's gap, without excitons, local fields, phonons or spin–orbit coupling", "program": "dft", "known_error": "We have no test on magnets, and in our tests on 54 other crystals with direct gaps over 1.2 eV, it missed the refractive index measured below the gap by 3% on average."}, "notes": ["In a magnet one shift for all transitions is crude, and those within an ion's own shell, which colour many such crystals, are missing. r²SCAN misplaces the f levels of Gd, so the transitions from or to them are unreliable.", "Coordinates of k are in the reciprocal axes of the conventional cell.", "The remaining notes are on the crystal's structure and ground state.", "The gap in r²SCAN is typically 20 to 30% too narrow, by our tests.", "r²SCAN can choose the wrong magnetic order, or give one to a crystal that really has none."], "caution": "The crystal's structure or ground state is in some doubt; see the notes after the results.", "values": {"refractive_index_at_long_wavelengths": 1.83, "electronic_permittivity": 3.35, "refractive_index_at_589_nm": 1.86, "refractive_index_at_589_nm_by_polarisation": {"along a": 1.82, "along b": 1.84, "along c": 1.92}, "birefringence_at_long_wavelengths": 0.089, "birefringence_at_589_nm": 0.096, "abbe_number": 39, "onset_of_direct_absorption_at_1_per_μm_eV": 5.6, "onset_above_band_gap_eV": 0.06, "onset_of_direct_absorption_at_10_per_μm_eV": 5.9, "direct_absorption_at_589_nm_per_μm": 0, "efficiency_of_an_ideal_solar_cell_0.5_μm_thick_by_direct_absorption_percent": 0.0}, "structure": {"cell": {"a": 7.551, "b": 7.011, "c": 9.09}, "sites": [["Gd", "4c", 0.1091, 0.25, 0.0286], ["Se", "4c", 0.2205, 0.25, 0.6322], ["Br", "4c", 0.4522, 0.25, 0.1767], ["O", "4c", 0.2554, 0.25, 0.8143], ["O", "8d", 0.1366, 0.5742, 0.0715]], "relaxed_in": "r²SCAN", "starting_structure": "a guess, made by putting other elements into another crystal's structure, and relaxing or resizing it with learned potentials"}, "ground_state": {"method": "r²SCAN", "program": "dft", "energy_above_hull_meV_per_atom": 0, "magnetic_order": "antiferromagnetic", "kind_of_order_is_decided_in_this_method": false}, "notes_on_the_results": {"notes": ["Every transition is moved up by 1.35 eV, which makes the least direct gap 5.58 eV, as in HSE06. The band gap in HSE06 is 5.54 eV, and without phonons nothing is absorbed between the two.", "The transition across r²SCAN's least direct gap, at a point near k = (0.29, 0.17, 0.06), is weak: its Kane energy 2|p|²/m is 0.02 eV, as a mean over polarisations (0.05 along a, 0.00 along b and 0.01 along c). That is summed over the 3 transitions within about 0.03 eV of the lowest. The first transition at that point whose mean Kane energy is 1 eV or more lies 2.03 eV higher.", "The polarisations' onsets lie close together: their spread, from where one reaches 1 per μm to where all do, is 0.04 eV.", "Up to 13 eV, the mean ε₂, smoothed by 0.1 eV, has peaks of 4.3 at 7.9 eV, 4.1 at 8.7 eV, 4.2 at 11.3 eV and 3.5 at 12.3 eV.", "The onsets share the error of HSE06's gap. In our tests on crystals other than halides to which it gave 4 to 6 eV, HSE06 missed 14 measured band gaps by 0.4 eV on average, nearly always too narrow, and 28 edges of absorption by as much, either way.", "The remaining notes are on the crystal's structure and ground state.", "The magnetic order is undecided, since the lowest states are too close to rank with confidence."]}, "run_times": {"this_property": ["HSE06 single point with band energies (24 atoms, 18 k-points, bands at 7 k-points, spin-polarised): 1.8 min on 16 vCPUs (Intel Xeon).", "r²SCAN single point with independent-particle optics (24 atoms, 96 k-points, 48-point k-mesh for the optics, 259 bands, k·p interpolation between the k-points, spin-polarised): 2.7 min on 16 vCPUs (Intel Xeon).", "r²SCAN single point with independent-particle optics (24 atoms, 96 k-points, 1 k-point for the optics, 97 empty bands, spin-polarised): 2.1 min on 16 vCPUs (Intel Xeon).", "Together these used 1.8 vCPU-hours."]}}